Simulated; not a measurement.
{"property": "cleavage with guests", "host": "CoSi2", "host_structure": "fluorite-type", "plane": "(1 1 1)", "guest": "Cr on Co sites", "coverage": "2.05 per nm², which is 1 in 4 of the plane's own cells", "series": ["The cleavage of fluorite-type CoSi2 on (1 1 1), with guests on Co sites, 1 in 4 cells", "The cleavage of fluorite-type CoSi2 on (1 1 1), with Cr on Co sites"], "definition": "The guests lie in an ordered sheet at the cut. The work of separation is the energy to part the crystal at a cut, per unit area, and so is the sum of the two new faces' energies. The rigid one moves the two sides apart with no atom relaxed, and the traction is its slope with the opening. The relaxed work's change for each guest is the guest's energy on the new face less that in the crystal, which is the segregation energy in Rice and Wang's theory of embrittlement. A negative one weakens the crystal. The number of guests is fixed, as in a fast fracture, and every cell is neutral. The relaxed work takes them from their lowest form in the crystal to their lowest on a face, and the rigid one parts the crystal as it has relaxed around them. The rigid values are those of one cut. The cut one layer further along, or one that leaves the guests on the other half, can be weaker. Other defects of the same atoms in the crystal, such as an interstitial guest beside a vacancy, weren't searched, and may be lower. The z axis is the plane's normal, so a slab's upper face is (1 1 1).", "method": "r²SCAN in VASP 6.6.1 (a patched build), on 48 sites that are 12.3 Å thick, in a cell of 7.51 × 7.51 Å at 60°, with about 12.5 Å of vacuum once they're apart. The learned potential PET-MAD ranked the plane's cuts, of which r²SCAN's lowest was taken, and searched the clean faces for a reconstruction in this cell. It then relaxed the guest from the faces' outermost Co sites, and from each sort of Co site in the crystal, in 23 relaxations. r²SCAN relaxed the lowest forms, and every value and structure here is DFT's. In the crystal the plane's lattice and the cell's lean were held, and its height relaxed on the coarser mesh, so the traction at no opening isn't quite zero. The guest started from 10.5 and 3.5 μB, which VASP spreads over all its valence electrons, so that its d shell gets under half. In the guest's relaxations, the host's own atoms were given moments only on a face whose clean form has some. Proposed forms in which a layer peels off were left out, since in a metastable crystal they begin another phase. So were clean faces on which the search's heat or hard shakes had put an atom on another element's site, or sunk one metal below another, which takes diffusion. The slab's middle, with 16 of its atoms, was held as in the crystal. The rest was relaxed on 12 k-points, and the energy is on 36 k-points, with Methfessel–Paxton smearing of 0.2 eV and, where its faces differ, a dipole correction. A relaxation had that only if the slab has a gap and its two vacuum levels differ by over 1 eV. The closed cell has the same points in the plane, and its cut was opened by lengthening its third vector, with fewer points along that as it opens, which can move the curve's tail by up to 3% of the work. All values are from plane waves to 600 eV and the PAW datasets Co_sv_GW, Si and Cr_sv_GW. Stresses were corrected for the basis's Pulay stress. Moments, parallel on each face, were tried on any d elements among the atoms that lose bonds. A magnetic state is given if it's over 4 meV lower, so where moments are just setting in, a traction can be too high by a few per cent of the peak. PBEsol, RPBE and r²SCAN+rVV10 repeated the key energies, and the traction at r²SCAN's peak, as single points on its structures, strained to their own lattices, but for r²SCAN+rVV10, which is on r²SCAN's. The other functionals had the starting moments of r²SCAN's magnetic states, and tried no others. Bader's charges are from critic2. Neighbours are listed out to 2.81 Å, or to 1.22 times the nearest one's distance if that is more, and gaps are those on the k-mesh. There is no spin–orbit coupling, zero-point motion or temperature.", "known_errors": "Values of this sort haven't been checked against measurements. In a few tests, a finer k-mesh, a thicker slab or single points in a second code, our DFT code, moved a guest's change in the relaxed work by about 0.01 eV, or under 1% of its cell's work. A harder search of 9 random cases moved none by over 0.01 eV. Those forms are included, but a face, or a guest on a site, may have a lower one too. The changes in the rigid work and the traction depend far more on the guest's form, and on how it lies to the cut: with N in AlN, two equally low forms give the first as 0.0 and −1.0 eV. ", "agreement_on_that_change": "The methods agree on the sign. They span 0.36 eV, or 60% of their mean size.", "change_in_the_rigid_work_eV_per_guest": {"r2SCAN": -0.43, "PBEsol": -0.34, "RPBE": -0.31, "r2SCAN+rVV10": -0.44}, "change_in_the_peak_traction_percent": {"r2SCAN": -3.2, "PBEsol": -2.1, "RPBE": -2.3, "r2SCAN+rVV10": -3.6}, "agreement_on_the_traction's_change": "The methods agree on the sign. They span 1.5 percentage points, or 54% of their mean size.", "relaxed_work_of_separation_J_per_m2": {"with_guests": {"r2SCAN": 3.11, "PBEsol": 3.29, "RPBE": 2.48, "r2SCAN+rVV10": 3.59}, "clean": {"r2SCAN": 3.36, "PBEsol": 3.42, "RPBE": 2.63, "r2SCAN+rVV10": 3.84}}, "peak_traction_GPa": {"with_guests": {"r2SCAN": 29.7, "PBEsol": 28.5, "RPBE": 24.6, "r2SCAN+rVV10": 30.7}, "clean": {"r2SCAN": 30.7, "PBEsol": 29.2, "RPBE": 25.2, "r2SCAN+rVV10": 31.8}}, "cut": {"bonds_broken_in_the_cell": "8 Co–Si of 2.30 Å, 12 Si–Si of 2.66 Å", "outermost_atoms": "4 Si on both faces", "gap_between_its_atomic_planes_ang": 1.53}, "perfect_crystal_r2SCAN": {"space_group": "Fm-3m (225)", "conventional_cell_to_which_the_indices_refer": {"a_ang": 5.313}, "atoms": [{"element": "Si", "neighbours_ang": "4 Co at 2.300, 6 Si at 2.656", "bader_charge_e": 0.61}, {"element": "Co", "neighbours_ang": "8 Si at 2.300", "bader_charge_e": -1.22}]}, "guest_in_the_crystal_r2SCAN": {"distance_from_the_cut's_middle_ang": 1.57, "neighbours_ang": "6 Si at 2.393, 2 Si at 2.415", "bader_charge_e": 0.15, "moment_muB": 1.83, "expansion_along_the_normal_ang": 0.07, "starts_on_the_coarser_mesh": [{"start": "one of the search's, from 10.5 μB on the guest", "ended": "as the one given"}, {"start": "one of the search's, from 3.5 μB on the guest", "energy_eV": 0.0}, {"start": "one of the search's, from 10.5 μB on the guest", "energy_eV": 0.06, "distance_from_the_cut's_middle_ang": 1.19, "neighbours_ang": "1 Si at 2.321, 2 Si at 2.334, 1 Si at 2.406, 3 Si at 2.457, 1 Si at 2.578", "moment_muB": 1.52}], "structure": {"cell_ang": [[7.513, 0.0, 0.0], [3.757, 6.507, 0.0], [-3.757, -2.169, 12.335]], "atoms_ang": ["Si 0.000 0.000 0.873", "Co 1.889 1.091 1.564", "Si -1.883 -1.087 2.326", "Si 1.878 1.084 3.868", "Co 3.757 2.169 4.626", "Si 0.000 0.000 5.398", "Si 3.757 2.169 6.921", "Co 5.625 3.247 7.688", "Si 1.870 1.080 8.461", "Si 5.565 3.213 9.978", "Si 3.757 2.169 11.578", "Si 1.870 3.258 0.790", "Co 3.757 4.326 1.564", "Si 0.000 2.174 2.326", "Si 3.757 4.339 3.868", "Co 5.635 5.422 4.626", "Si 1.878 3.254 5.383", "Si 5.630 5.425 6.925", "Co 7.513 6.519 7.688", "Si 3.757 4.347 8.461", "Si 7.513 6.588 9.978", "Co 9.392 7.591 10.793", "Si 5.565 5.463 11.608", "Si 3.757 -0.009 0.790", "Co 5.625 1.091 1.564", "Si 1.883 -1.087 2.326", "Si 5.636 1.084 3.868", "Co 7.513 2.169 4.626", "Si 3.757 -0.001 5.383", "Si 7.513 2.163 6.925", "Co 9.402 3.247 7.688", "Si 5.643 1.080 8.461", "Si 9.462 3.213 9.978", "Co 11.270 4.338 10.793", "Si 7.513 2.088 11.608", "Si 5.643 3.258 0.790", "Co 7.513 4.338 1.546", "Si 3.757 2.169 2.331", "Si 7.513 4.338 3.854", "Co 9.392 5.422 4.626", "Si 5.636 3.254 5.383", "Si 9.397 5.425 6.925", "Co 11.270 6.507 7.705", "Si 7.513 4.338 8.378", "Si 11.270 6.507 10.008", "Co 13.148 7.591 10.793", "Si 9.462 5.463 11.608", "Cr 7.513 4.338 10.793"]}}, "guest_on_a_face_r2SCAN": {"face": "upper", "height_over_the_host's_outermost_atom_ang": -0.32, "neighbours_ang": "3 Si at 2.426, 3 Si at 2.507, 1 Si at 2.688", "bader_charge_e": 0.49, "moment_muB": 2.64, "work_function_eV": {"upper_face": 4.92, "lower_face": 5.2}, "moment_muB_per_cell": 3.54, "starts_on_the_coarser_mesh": [{"start": "one of the search's, from 10.5 μB on the guest", "ended": "as the one given"}, {"start": "one of the search's, from 3.5 μB on the guest", "energy_eV": 0.0}, {"start": "one of the search's, from 10.5 μB on the guest", "energy_eV": 0.03, "face": "upper", "height_over_the_host's_outermost_atom_ang": -0.25, "neighbours_ang": "3 Si at 2.414, 3 Si at 2.525, 1 Si at 2.744", "moment_muB": 2.78}], "structure": {"cell_ang": [[7.513, 0.0, 0.0], [3.757, 6.507, 0.0], [0.0, 0.0, 23.2]], "atoms_ang": ["Si 0.000 0.000 6.378", "Co 1.879 1.084 7.029", "Si -1.878 -1.084 7.787", "Si 1.879 1.085 9.327", "Co 3.757 2.168 10.084", "Si 0.000 0.000 10.851", "Si 3.757 2.168 12.385", "Co 5.635 3.253 13.151", "Si 1.869 1.104 13.896", "Si 5.682 3.138 15.430", "Si 3.757 2.168 16.796", "Si 1.875 3.254 6.388", "Co 3.756 4.337 7.029", "Si 0.001 2.168 7.787", "Si 3.757 4.337 9.327", "Co 5.635 5.422 10.084", "Si 1.878 3.253 10.851", "Si 5.635 5.422 12.385", "Co 7.513 6.506 13.151", "Si 3.778 4.335 13.896", "Si 7.390 6.523 15.430", "Co 9.305 7.451 16.199", "Si 5.513 5.671 16.974", "Si 3.757 -0.003 6.388", "Co 5.635 1.085 7.029", "Si 1.877 -1.085 7.787", "Si 5.634 1.084 9.327", "Co 7.513 2.168 10.084", "Si 3.757 0.000 10.851", "Si 7.513 2.168 12.385", "Co 9.392 3.253 13.151", "Si 5.622 1.066 13.896", "Si 9.468 3.352 15.430", "Co 11.434 4.332 16.199", "Si 7.359 1.938 16.974", "Si 5.637 3.255 6.388", "Co 7.513 4.337 7.041", "Si 3.757 2.168 7.789", "Si 7.513 4.337 9.336", "Co 9.392 5.422 10.084", "Si 5.635 3.253 10.851", "Si 9.392 5.422 12.385", "Co 11.270 6.506 13.151", "Si 7.513 4.337 13.964", "Si 11.270 6.506 15.407", "Co 13.071 7.736 16.199", "Si 9.669 5.403 16.974", "Cr 7.513 4.337 16.653"]}}, "clean_slab_r2SCAN": {"work_function_eV": 5.18, "largest_move_from_the_crystal's_sites_ang": 0.13}, "rigid_opening_with_guests_r2SCAN": {"columns": ["opening_ang", "energy_J_per_m2", "traction_GPa", "largest_moment_muB"], "rows": ["0 | 0.0 | 0.18 | 1.83", "0.25 | 0.396 | 26.4 | 1.95", "0.45 | 0.972 | 29.7 | 2.04", "0.65 | 1.54 | 26.9 | 2.07", "0.9 | 2.135 | 20.9 | 2.08", "1.4 | 2.857 | 8.61 | 2.06", "2.2 | 3.177 | 1.97 | 2.12", "apart | 3.342 | – | 2.14"]}, "rigid_opening_clean_r2SCAN": {"columns": ["opening_ang", "energy_J_per_m2", "traction_GPa"], "rows": ["0 | 0.0 | 0.26", "0.25 | 0.413 | 27.4", "0.45 | 1.008 | 30.7", "0.65 | 1.592 | 27.8", "0.9 | 2.206 | 21.7", "1.4 | 2.965 | 8.74", "2.2 | 3.303 | 2.13", "apart | 3.483 | –"]}, "run_times": ["r²SCAN relaxation of the crystal, in VASP (3 atoms): 308 s on 16 vCPUs (AMD EPYC).", "a search of cuts and their faces on the learned potential PET-MAD (12 atoms): 137 s on 16 vCPUs (AMD EPYC).", "r²SCAN relaxation of a slab, in VASP (12 atoms): 351 s on 16 vCPUs (AMD EPYC).", "r²SCAN trial of moments, in VASP (12 atoms): 298 s on 16 vCPUs (AMD EPYC).", "r²SCAN relaxation of a slab, from a shake, in VASP (12 atoms): 1,042 s on 16 vCPUs (AMD EPYC).", "a search of faces in a wider cell on the learned potential PET-MAD (48 atoms): 254 s on 16 vCPUs (Intel Xeon).", "r²SCAN relaxation of a slab, in VASP, 4 runs (48 atoms): 538 to 5,092 s each on 32 vCPUs (AMD EPYC, Intel Xeon).", "r²SCAN trial of moments, in VASP (48 atoms): 1,519 s on 32 vCPUs (AMD EPYC).", "r²SCAN relaxation of a slab, from a shake, in VASP (48 atoms): 2,928 s on 32 vCPUs (AMD EPYC).", "a search of a guest's sites on the learned potential PET-MAD (48 atoms): 142 s on 16 vCPUs (AMD EPYC).", "r²SCAN single point of the closed cell, in VASP, 3 runs (48 atoms): 535 to 1,543 s each on 32 vCPUs (AMD EPYC, Intel Xeon).", "r²SCAN single point of a slab, in VASP, 4 runs (48 atoms): 1,134 to 6,663 s each on 32 vCPUs (AMD EPYC, Intel Xeon).", "r²SCAN single point of a partly opened cut, in VASP, 12 runs (48 atoms): 600 to 2,808 s each on 32 vCPUs (AMD EPYC, Intel Xeon).", "PBEsol relaxation of the crystal, in VASP (3 atoms): 21 s on 16 vCPUs (AMD EPYC).", "PBEsol single point of the closed cell, in VASP, 3 runs (48 atoms): 426 to 2,101 s each on 32 vCPUs (AMD EPYC, Intel Xeon).", "PBEsol single point of a slab, in VASP, 5 runs (48 atoms): 687 to 2,338 s each on 32 vCPUs (AMD EPYC, Intel Xeon).", "PBEsol single point of a partly opened cut, in VASP, 3 runs (48 atoms): 433 to 2,061 s each on 32 vCPUs (AMD EPYC).", "RPBE relaxation of the crystal, in VASP (3 atoms): 29 s on 16 vCPUs (AMD EPYC).", "RPBE single point of the closed cell, in VASP, 2 runs (48 atoms): 679 to 1,553 s each on 32 vCPUs (AMD EPYC, Intel Xeon).", "RPBE single point of a slab, in VASP, 4 runs (48 atoms): 578 to 2,349 s each on 32 vCPUs (AMD EPYC).", "RPBE single point of a partly opened cut, in VASP, 2 runs (48 atoms): 501 to 1,547 s each on 32 vCPUs (AMD EPYC, Intel Xeon).", "r²SCAN+rVV10 single point of the closed cell, in VASP, 2 runs (48 atoms): 1,139 to 1,902 s each on 32 vCPUs (AMD EPYC).", "r²SCAN+rVV10 single point of a slab, in VASP, 4 runs (48 atoms): 1,374 to 4,099 s each on 32 vCPUs (AMD EPYC, Intel Xeon).", "r²SCAN+rVV10 single point of a partly opened cut, in VASP, 2 runs (48 atoms): 1,111 to 2,656 s each on 32 vCPUs (AMD EPYC).", "r²SCAN relaxation of the crystal with its guest, in VASP, 3 runs (48 atoms): 2,816 to 5,078 s each on 32 vCPUs (AMD EPYC)."]}